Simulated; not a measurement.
{"material": "amorphous Sb₂₀Ge₁₁Se₅₁.₁S₁₇.₉", "family": "chalcogenide glasses", "design": {"Ge": 11, "As": 0, "Sb": 20, "Si": 0, "Ga": 0, "chalcogens": {"Se": 74, "S": 26}}, "nominal_atomic_percent": {"Sb": 20, "Ge": 11, "Se": 51.06, "S": 17.94}, "method": "One small cell of this glass. Two learned potentials were used, both NEPs fitted to r²SCAN-D3. The second is the first, fitted further with 1,739 structures of Sb with S, Se or Te. The second quenched this cell from the melt, at the density of its own larger glasses. The first's quench, which is also among the runs, only gave the glass's own record its density. r²SCAN-D3 in the DFT code relaxed the atoms without spin, with the volume held, and HSE06 was run on the result. A gap lies between a cell's highest filled and lowest empty levels at Γ. The gap without tail states leaves about four orbitals per hundred atoms out of each band. The formation energy is from the elements' crystals, with no correction. The quench is many orders of magnitude faster than any real melt's, and the glass has no hydrogen or pores, so a deposited film may be denser or lighter. This composition may crystallise or unmix when it is really melted. The potentials' structures are approximate, which can leave the gaps a little too narrow, and the second's haven't been compared with measurements.", "check_against_measurements": "None of these values has been checked against measurements.", "atoms_in_the_cell": {"Ge": 8, "S": 14, "Sb": 16, "Se": 40}, "shows_crystalline_order": false, "formation_energy_ev_per_atom": -0.16, "r2scan_gap_ev": null, "r2scan_gap_without_tail_states_ev": 1.803, "hse06_gap_ev": null, "hse06_gap_without_tail_states_ev": 2.338, "relaxation": {"converged": true, "largest_force_left_ev_per_angstrom": 0.035}, "structure_from_the_learned_potential": {"cubic_cell_side_angstrom": 13.416, "positions_angstrom": {"Ge": [[11.821, 0.198, 13.179], [5.854, 2.453, 10.802], [8.27, 7.04, 4.067], [13.332, 3.558, 0.095], [8.012, 10.306, 9.406], [3.403, 4.1, 12.552], [6.01, 5.343, 5.22], [9.184, 10.596, 3.744]], "S": [[10.875, 10.52, 2.289], [11.347, 0.898, 1.824], [11.495, 4.794, 0.084], [9.168, 12.665, 4.723], [5.033, 3.812, 3.921], [10.297, 7.191, 11.255], [8.275, 5.101, 5.247], [11.257, 4.675, 9.623], [10.206, 10.697, 9.739], [9.736, 13.333, 12.4], [3.523, 2.084, 0.122], [1.39, 5.088, 12.704], [11.161, 13.013, 5.099], [6.716, 10.717, 11.165]], "Sb": [[12.819, 10.081, 3.779], [12.662, 5.357, 5.975], [6.81, 8.331, 11.703], [12.178, 1.741, 7.315], [1.608, 5.023, 3.161], [6.736, 2.032, 4.058], [1.475, 6.966, 9.502], [5.483, 13.261, 7.385], [2.364, 0.128, 9.999], [2.529, 11.122, 1.845], [8.958, 0.51, 1.26], [5.25, 7.998, 7.752], [10.305, 4.284, 2.169], [1.36, 11.388, 7.266], [11.27, 8.494, 9.344], [9.953, 2.797, 10.616]], "Se": [[7.617, 3.992, 10.339], [1.681, 12.049, 12.893], [13.106, 3.736, 8.88], [2.761, 1.595, 7.792], [5.304, 5.372, 13.253], [5.952, 11.715, 4.295], [11.065, 3.341, 5.591], [0.673, 12.275, 3.189], [1.471, 4.103, 5.59], [7.607, 7.854, 9.158], [13.171, 1.732, 11.947], [9.396, 8.766, 5.291], [9.303, 8.639, 12.532], [12.776, 6.326, 3.516], [1.91, 0.245, 6.047], [7.32, 11.269, 7.353], [1.33, 8.815, 1.462], [6.821, 1.99, 6.646], [9.861, 1.368, 8.462], [4.241, 7.008, 1.144], [2.959, 10.224, 5.139], [2.819, 8.196, 13.122], [7.115, 10.652, 2.547], [0.879, 8.024, 7.123], [12.846, 11.446, 13.066], [4.966, 0.194, 3.358], [5.138, 5.413, 7.424], [11.899, 11.168, 6.068], [0.59, 2.807, 2.233], [3.844, 3.635, 10.252], [8.377, 3.032, 0.894], [0.105, 8.871, 10.623], [6.068, 0.281, 9.915], [3.424, 11.398, 8.944], [2.703, 7.959, 5.603], [5.917, 7.478, 4.146], [0.026, 12.723, 9.28], [5.651, 1.653, 13.093], [9.097, 6.616, 1.897], [3.828, 7.989, 9.936]]}}, "structure_relaxed_by_dft": {"cubic_cell_side_angstrom": 13.416, "positions_angstrom": {"Ge": [[11.691, 0.249, 13.247], [5.931, 2.596, 10.628], [8.198, 6.877, 3.935], [13.375, 3.563, 0.15], [7.901, 10.276, 9.451], [3.363, 4.089, 12.432], [5.972, 5.073, 5.045], [9.263, 10.346, 3.598]], "S": [[11.097, 10.309, 2.41], [11.208, 0.988, 1.891], [11.619, 4.907, 0.079], [9.007, 12.251, 4.828], [5.19, 3.403, 3.819], [10.735, 7.855, 12.184], [8.228, 5.02, 5.203], [11.128, 4.653, 9.355], [10.126, 10.673, 9.626], [9.622, 13.413, 12.432], [3.625, 2.087, 13.39], [1.377, 5.054, 12.616], [10.96, 12.829, 5.075], [6.619, 10.766, 11.254]], "Sb": [[13.038, 10.184, 3.95], [12.554, 5.077, 6.033], [7.131, 8.519, 12.093], [12.143, 1.555, 7.384], [1.475, 5.111, 3.234], [7.028, 1.75, 4.28], [1.288, 7.102, 9.174], [5.353, 13.242, 7.535], [2.394, 0.378, 10.116], [2.446, 11.333, 1.803], [8.821, 0.753, 1.251], [5.119, 7.721, 7.421], [10.424, 4.346, 2.16], [1.372, 11.368, 7.68], [10.973, 8.361, 9.737], [9.96, 2.881, 10.688]], "Se": [[7.647, 4.059, 9.999], [1.512, 11.975, 12.828], [13.025, 3.623, 8.833], [2.846, 1.6, 7.78], [5.127, 5.639, 12.954], [5.953, 11.148, 3.802], [11.057, 3.074, 5.481], [0.548, 12.454, 3.132], [1.493, 4.033, 5.575], [7.782, 7.852, 9.616], [13.069, 1.776, 12.016], [9.126, 8.622, 5.248], [9.434, 9.472, 12.842], [12.612, 6.272, 3.597], [1.963, 0.107, 6.165], [6.978, 11.001, 7.463], [1.426, 8.932, 1.626], [7.038, 1.761, 6.81], [10.086, 1.05, 8.857], [4.198, 7.162, 0.987], [3.125, 10.535, 5.49], [2.749, 8.591, 13.116], [7.442, 10.389, 2.071], [0.962, 7.759, 6.655], [12.661, 11.517, 12.937], [5.24, 13.359, 3.472], [4.91, 5.155, 7.143], [11.919, 11.122, 6.137], [0.646, 2.817, 2.254], [3.89, 3.731, 10.108], [8.361, 3.279, 0.936], [0.11, 9.191, 10.093], [6.02, 0.327, 10.017], [3.425, 11.552, 9.279], [3.06, 8.196, 5.592], [5.804, 7.171, 3.906], [0.054, 12.979, 9.438], [5.815, 2.189, 13.038], [9.17, 6.659, 1.82], [3.708, 7.974, 9.554]]}}, "notes_on_the_results": {"why_null": "Values of r2scan_gap_ev and hse06_gap_ev that aren't known to be sound are left out."}, "run_times": ["the first learned potential's quench at 0.5 K/ps in LAMMPS, 4 melts to a run, 4 runs (399 to 401 atoms): 4,835 to 5,398 s each on 4 vCPUs (Intel Xeon).", "the second learned potential's quench at 0.5 K/ps in LAMMPS, 16 melts to a run: 5,104 s on 16 vCPUs (Intel Xeon).", "the second learned potential's quench of small cells in LAMMPS, 6 cells to a run: 154 s on 8 vCPUs (AMD EPYC).", "r²SCAN-D3 relaxation of the atoms in the DFT code, 6 cells to a run: 513 s on 16 vCPUs (Intel Xeon).", "HSE06 single point, 6 cells to a run: 506 s on 16 vCPUs (Intel Xeon).", "r²SCAN-D3 single point, 6 cells to a run: 155 s on 16 vCPUs (AMD EPYC)."]}